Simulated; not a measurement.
{"formula": "Ba2YGaS5", "space_group": "P-1", "property": "band gap", "method": {"name": "HSE06, without phonons or spin–orbit coupling, but for the values that name the coupling", "program": "dft", "known_error": "In our tests on 150 semiconductors to which it gave 1 to 4 eV, HSE06 missed the measured gap by 0.3 eV on average, and was up to about 1 eV too narrow in ionic ones."}, "notes": ["Coordinates of k are in the reciprocal axes of the conventional cell."], "values": {"band_gap_eV": 2.98, "gap_type": "indirect", "valence_top_at": "Γ", "conduction_bottom_at": "zone-boundary point k = (0.5, 0, −0.5)", "least_direct_gap_eV": 3.25, "least_direct_gap_at": "zone-boundary point k = (0.5, 0, −0.5)", "band_gap_with_spin_orbit_eV": 2.97}, "structure": {"cell": {"a": 7.045, "b": 8.379, "c": 9.061, "alpha": 103.61, "beta": 103.15, "gamma": 107.5}, "sites": [["Ba", "2i", 0.1306, 0.4755, 0.2878], ["Ba", "2i", 0.1659, 0.9916, 0.2967], ["Y", "2i", 0.4964, 0.2293, 0.9976], ["Ga", "2i", 0.3047, 0.3712, 0.6876], ["S", "2i", -0.0052, 0.2429, 0.4949], ["S", "2i", 0.209, 0.9119, 0.9469], ["S", "2i", 0.2153, 0.4079, 0.9239], ["S", "2i", 0.4819, 0.6478, 0.6893], ["S", "2i", 0.4876, 0.1892, 0.6866]], "relaxed_in": "r²SCAN+rVV10", "starting_structure": "a guess, made by putting other elements into another crystal's structure, and relaxing or resizing it with learned potentials"}, "ground_state": {"method": "r²SCAN+rVV10", "program": "dft", "energy_above_hull_meV_per_atom": 0, "band_gap_eV": 2.39, "magnetic_order": "none"}, "notes_on_the_results": {"notes": ["The gap with spin–orbit coupling is HSE06's, less the 0.01 eV that the coupling takes from the gap in r²SCAN on this structure."]}, "run_times": {"this_property": ["HSE06 single point with band energies (18 atoms, 36 k-points, bands at 6 k-points): 32 s on 32 vCPUs (AMD EPYC).", "r²SCAN single point, 2 runs (18 atoms): 9 s (36 k-points) and 15 s (96 k-points) on 16 vCPUs (AMD EPYC).", "r²SCAN single point with band energies, 3 runs (18 atoms, 36 k-points): from 9 s (bands at 14 k-points) to 18 s (bands at 93 k-points) on 16 vCPUs (AMD EPYC), summing to 36 s.", "r²SCAN+SOC single point with band energies (18 atoms, 36 k-points, with a search for the band edges over many further k-points): 26 s on 16 vCPUs (AMD EPYC).", "Together these used 40 vCPU-minutes.", "Of these, the runs added for a study of the band edges with spin–orbit coupling (methods run: r²SCAN, r²SCAN+SOC) used 23 vCPU-minutes.", "A calculation may also rest on runs that weren't added for it."]}}